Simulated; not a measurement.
{"formula": "CmIBr2", "space_group": "C2/m", "property": "orbital make-up of the electronic states", "method": {"name": "r²SCAN+rVV10, with Löwdin's projections of the states", "program": "our DFT code", "known_error": "In our tests on 61 crystals, our DFT code and VASP agreed within 0.05 eV on a centre and 1 point on a share nine times in ten, but another choice of orbitals often changes a share by 10 to 60% of itself, and typically moves a centre by 0.1 eV, or by 0.3 for an early metal's d and 0.7 for a metal's p."}, "notes": ["Our DFT code projects the states on free atoms' orbitals, made orthogonal by Löwdin's method, and our own script averages over energy, so counts and shares are approximate.", "A shell's centre is the mean energy of the middle 80% of its filled states, over all its element's atoms, and its marks are the means around their 10% and 90% points. Its count includes its share of the bonds, so a formally empty shell has one too.", "Energies are from the valence-band top, and states are counted down to −12 eV, or −17 for Cm 6d, I 5p and Br 4p. A shell may have gaps between its marks, so its centre is a mean and needn't be a level. Weight in a distant band can pull a mark far out, and the centre too.", "In reality the 5f states of Cm are much changed by spin–orbit coupling and by correlation, which are left out, so their figures are only a rough guide.", "The shares of the highest filled and the lowest empty state are means over any states that are degenerate with them. Those within 0.3 eV can differ, since a flatter band nearby can outweigh that state.", "The rest of the states lies in shells that aren't named, such as most elements' outer s, or in no orbital, as between the atoms. Most metals' empty p shells aren't projected on, so their neighbours' counts and shares take in part of that weight.", "The d shell of Cm is wide enough to take in part of the neighbours' states, so its weight in the filled states can be too high.", "These states are calculated without spin–orbit coupling, which would split Br 4p and I 5p.", "The remaining notes are on the crystal's structure and ground state.", "Nearly all the compounds of Cm from which the hull is built are copies of like elements' compounds, so a missing competing phase is likelier than usual.", "The gap of a halide in r²SCAN+rVV10 is typically 25 to 35% too narrow, by our tests.", "With spin–orbit coupling a gap in r²SCAN+rVV10 is usually too narrow, so it needn't be nearer the real one than the gap without.", "r²SCAN+rVV10 can choose the wrong magnetic order, or give one to a crystal that really has none."], "values": {"filled_shells": {"Cm 6d": {"electrons_per_atom": 1.8, "centre_eV": null, "lower_mark_eV": null, "upper_mark_eV": -0.9}, "Cm 5f": {"electrons_per_atom": 7.1, "centre_eV": -2.17, "lower_mark_eV": -2.5, "upper_mark_eV": -1.3}, "I 5p": {"electrons_per_atom": 5.2, "centre_eV": -0.92, "lower_mark_eV": -2.2, "upper_mark_eV": -0.2}, "Br 4p": {"electrons_per_atom": 5.3, "centre_eV": -1.8, "lower_mark_eV": -2.8, "upper_mark_eV": -0.7}}, "shares_within_0.3_eV_of_the_valence_band_top_percent": {"I 5p": 67, "Br 4p": 22, "Cm 5f": 7, "Cm 6d": 3, "the rest": 1}, "shares_within_0.3_eV_of_the_conduction_band_bottom_percent": {"Cm 5f": 93, "Cm 6d": 3, "Br 4p": 1, "I 5p": 1, "the rest": 1}, "shares_of_the_highest_filled_state_percent": {"I 5p": 65, "Br 4p": 21, "Cm 5f": 10, "Cm 6d": 2, "the rest": 2}, "shares_of_the_lowest_empty_state_percent": {"Cm 5f": 94, "Cm 6d": 4, "Br 4p": 1, "the rest": 1}}, "structure": {"cell": {"a": 7.24, "b": 13.173, "c": 6.9, "beta": 107.42}, "sites": [["Cm", "4g", 0, 0.168, 0], ["I", "4i", 0.2388, 0, 0.2726], ["Br", "8j", 0.2539, 0.1813, 0.7539]], "relaxed_in": "r²SCAN+rVV10", "starting_structure": "a guess, made by putting other elements into another crystal's structure, with its cell estimated from like compounds, by learned potentials and a fit to DFT's volumes"}, "ground_state": {"method": "r²SCAN+rVV10", "program": "our DFT code", "energy_above_hull_meV_per_atom": 41, "magnetic_order": "antiferromagnetic"}, "notes_on_the_results": {"notes": ["Part of Cm 6d lies far down, among the s bands, which pull its lower mark down to −13.0 eV, and can pull its centre too, which comes out at −3.21 eV, so neither is given as a value."]}, "run_times": {"this_property": ["Our DFT code, r²SCAN+rVV10 single point with density of states (8 atoms, 4×4×4 k-mesh, 9×9×9 k-mesh for the density of states, spin-polarised): 2.1 min on 16 vCPUs (Intel Xeon)."]}}